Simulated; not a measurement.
{"series": "Single impacts of H at 5 eV on bare Ru(0001), along the normal", "what_changes": "the aim", "about": "These values are gathered from the members' own records, and the series may have further members that aren't given here. A pair of members is compared in the methods that have both. The methods disagree on it if two put it in opposite orders, each by more than any stated margin, and it's otherwise too close to tell if one is within that margin. Signs are counted likewise. A percentage is null where the mean size is within the margin. Agreement between methods doesn't show that they're right.", "quantities": [{"quantity": "the share of its energy that the projectile takes away, in %", "methods_and_checks": ["Each value is from one trajectory of a neutral atom into a slab at rest, by Born–Oppenheimer dynamics in VASP in the functional that is named. It hasn't been checked against measurements. The periodic cells are small, which can change what leaves and the damage. Such cells were tested against much larger ones with Ar, on a learned potential. Where either cell lost an atom off its top, both lost as many in about 70%. The counts of broken bonds differed by 28% of their mean. Bonds are judged by distance."], "members": [{"member": "a point 0.1 Å from the highest Ru atom", "note": "In r²SCAN: The H is reflected, and keeps 4.79 eV (95.7% of its energy). Nothing else leaves within 74 fs. No bond is left broken or new. The share leaves out the H's loss to the metal's electrons, which may well be the larger. Its own record lists a doubt.", "r²SCAN": 95.7}, {"member": "point 1 of an evenly scattered sequence", "note": "In r²SCAN: The H is reflected, and keeps 4.78 eV (95.6% of its energy). Nothing else leaves within 93 fs. No bond is left broken or new. The share leaves out the H's loss to the metal's electrons, which may well be the larger. Its own record lists a doubt.", "r²SCAN": 95.6}]}, {"quantity": "the projectile's greatest depth beneath the host's highest atom, in Å", "methods_and_checks": ["Each value is from one trajectory of a neutral atom into a slab at rest, by Born–Oppenheimer dynamics in VASP in the functional that is named. It hasn't been checked against measurements."], "members": [{"member": "a point 0.1 Å from the highest Ru atom", "note": "Its own record lists a doubt.", "r²SCAN": -1.01}, {"member": "point 1 of an evenly scattered sequence", "note": "Its own record lists a doubt.", "r²SCAN": -0.6}]}, {"quantity": "the greatest kinetic energy of any of the slab's atoms, in eV", "methods_and_checks": ["Each value is from one trajectory of a neutral atom into a slab at rest, by Born–Oppenheimer dynamics in VASP in the functional that is named. It hasn't been checked against measurements."], "members": [{"member": "a point 0.1 Å from the highest Ru atom", "note": "Its own record lists a doubt.", "r²SCAN": 0.23}, {"member": "point 1 of an evenly scattered sequence", "note": "Its own record lists a doubt.", "r²SCAN": 0.1}]}, {"quantity": "the potential energy at the step with the greatest force on the projectile, in eV", "methods_and_checks": ["Single points in VASP on structures from one r²SCAN trajectory for each member, counted from the slab at rest and the projectile far away. All the methods share those structures, and what an impact leaves is partly chance, so their agreement doesn't make a jump between members a trend. No such energy has been checked against a measurement."], "members": [{"member": "a point 0.1 Å from the highest Ru atom", "note": "Its own record lists a doubt.", "r²SCAN": 4.93, "r²SCAN+rVV10": 4.91, "PBEsol": 4.92, "RPBE": 5.27}, {"member": "point 1 of an evenly scattered sequence", "note": "Its own record lists a doubt.", "r²SCAN": 2.08, "r²SCAN+rVV10": 2.05, "PBEsol": 2.0, "RPBE": 2.41}], "agreement": {"margin": 0.2, "all methods": {"on_each_member's_sign": {"agree": 2, "disagree": 0}, "on_each_pair's_order": {"agree": 1, "disagree": 0}}, "r²SCAN+rVV10 against r²SCAN": {"on_each_member's_sign": {"agree": 2, "disagree": 0}, "on_each_pair's_order": {"agree": 1, "disagree": 0}, "mean_difference": -0.025, "mean_absolute_difference_as_percent_of_the_mean_size": 0.7, "mean_absolute_difference_in_changes_between_members_as_percent_of_their_mean_size": 0.4}, "PBEsol against r²SCAN": {"on_each_member's_sign": {"agree": 2, "disagree": 0}, "on_each_pair's_order": {"agree": 1, "disagree": 0}, "mean_difference": -0.045, "mean_absolute_difference_as_percent_of_the_mean_size": 1.3, "mean_absolute_difference_in_changes_between_members_as_percent_of_their_mean_size": 2.5}, "RPBE against r²SCAN": {"on_each_member's_sign": {"agree": 2, "disagree": 0}, "on_each_pair's_order": {"agree": 1, "disagree": 0}, "mean_difference": 0.335, "mean_absolute_difference_as_percent_of_the_mean_size": 9.6, "mean_absolute_difference_in_changes_between_members_as_percent_of_their_mean_size": 0.4}}}]}